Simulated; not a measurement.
{"material": "I4/mmm Ba₄Sb₂O(001) on R-3m KErS₂(10-14)", "family": "junctions of semiconductors and insulators", "design": {"substrate": "KErS2", "film": "Ba4Sb2O", "fit": 1}, "method": "One abrupt interface between two stoichiometric slabs in vacuum, at 0 K, with the film strained to the substrate. Indices are on the axes of each space group's standard setting. Each crystal was relaxed beforehand in r²SCAN+rVV10 in VASP. The learned potential PET-MAD ranked its faces and endings, and with D3 chose the arrangement, and but for magnetic metals and some other magnets set the film's thinning and inner displacements and each slab's far face, which DFT holds as they are. r²SCAN+rVV10 in our DFT code (PAW, 480 eV, dipole correction) relaxed up to 6 Å on each side of the interface, and the same atoms of each slab alone, for up to three pairs of endings. The values are those of the pair with the highest work of separation less the cost of its two cuts, which is the potential's less what the bare slabs gain in DFT. Band edges are those of the unstrained bulk crystals in HSE06, plus any spin–orbit shift from r²SCAN in VASP, lined up by the atoms' potentials in each slab's middle, and followed to the interface along any field there.", "check_against_measurements": {"summary": "The valence offsets were compared with published measurements on 103 pairs, whatever face was measured, and the conduction offsets on 40, many of them derived from measured gaps. They were 0.91 and 0.93 eV off (root mean square). Half of the valence offsets were within 0.38 eV, but 19 missed by over 1 eV, and the worst by 3.9 eV. Sorted afterwards, those with a face that is said to be made neutral by a partly filled plane, or with a warning of a field, did no better than predicting no change, and those with a gap of over 6 eV were about 1.2 eV off. The work and the dipole are unchecked. About a fifth of the library was added after this comparison: most of its magnets, ordered alloys and semimetals, every crystal of over 24 atoms, and those with Pr, Nd or a noble gas.", "properties": {"valence offset": {"bar": "missed, with a mean error in a change of 0.92 eV, against a bar of 0.35 and 1.76 for predicting no change", "least_change_taken_as_resolved": "0.95 eV"}, "conduction offset": {"bar": "missed, with a mean error in a change of 0.70 eV, against a bar of 0.35 and 1.42 for predicting no change", "least_change_taken_as_resolved": "0.95 eV"}}}, "known_limit": "Where our DFT code holds a lanthanide's 4f shell in the core, it uses pslibrary's PAW files with an added f projector. That projector was set by agreement with VASP, so a repeat in VASP isn't wholly independent. Our DFT code often warns that a k-mesh, which is shifted off Γ, lacks the crystal's symmetry. For 107 bulk crystals with that warning, the HSE06 gaps were within 0.1 eV of VASP's. Its effect on the slabs is untested.", "warnings": ["The 4f electrons of Er are held in the core, as for a trivalent atom, by pslibrary's PAW files with an added f projector that was set by agreement with VASP.", "Nothing tests how far the two crystals would react in time, or whether this interface could be grown. Other faces, endings or oxygen contents can give very different values."], "substrate": {"formula": "KErS2", "space_group": "R-3m", "lattice_lengths_A": [3.98, 3.98, 21.797], "face": "(10-14)", "cells_in_the_ending": 1, "outer_planes_before_relaxing": "KErS, S at 0.4 Å, KErS at 3.0 Å", "on_the_relaxed_bare_face": "each element's outermost atom lies at a depth of 0.0 Å for K, 0.0 Å for S and 0.4 Å for Er", "hse06_gap_eV": 3.2, "r2scan_rvv10_gap_without_spin_orbit_coupling_eV": 2.67, "spin_orbit_coupling_included": true, "bare_ionisation_energy_eV": 5.35, "bare_electron_affinity_eV": 2.15}, "film": {"formula": "Ba4Sb2O", "space_group": "I4/mmm", "lattice_lengths_A": [5.251, 5.251, 18.231], "face": "(001)", "cells_in_the_ending": 1, "outer_planes_before_relaxing": "Ba, Sb at 0.6 Å", "on_the_relaxed_bare_face": "each element's outermost atom lies at a depth of 0.0 Å for Ba, 0.5 Å for Sb and 2.6 Å for O", "note": "The lattice lengths are the unstrained crystal's, and the bare levels the strained film's.", "hse06_gap_eV": 0.96, "r2scan_rvv10_gap_without_spin_orbit_coupling_eV": 0.91, "spin_orbit_coupling_included": true, "bare_ionisation_energy_eV": 3.45, "bare_electron_affinity_eV": 2.49}, "fit": "5 cells of Ba₄Sb₂O(001) on 4 of KErS₂(10-14), with [120] along [4-40-1], in 136.8 Å² and 217 atoms; the film is strained by +3.5% and −4.1% in the plane and +0.4% along its normal", "values": {"valence_offset_eV": 1.71, "conduction_offset_eV": -0.53, "work_of_separation_J_per_m2": 0.45, "shortest_distance_across_A": 3.1, "interface_dipole_eV": -0.19, "alignment": "straddling (type I), with the lower conduction edge in Ba₄Sb₂O and the higher valence edge in Ba₄Sb₂O"}, "standard_errors": {}, "definitions": {"valence_offset_eV": "The film's valence edge less the substrate's.", "conduction_offset_eV": "The film's conduction edge less the substrate's.", "work_of_separation_J_per_m2": "The energy to part the interface into two relaxed slabs, with the film still strained.", "shortest_distance_across_A": "The shortest distance between an atom of the substrate and one of the film.", "interface_dipole_eV": "How far joining raises the film's levels against the substrate's, from where a common vacuum level puts them."}, "search": ["the learned potential PET-MAD, with D3's dispersion, relaxed 32 placings, and has a work of separation of 0.46 J/m² for this one", "KErS₂ ends, before relaxing and in one cell of its face, in KErS, S at 0.4 Å, KErS at 3.0 Å", "Ba₄Sb₂O ends, before relaxing and in one cell of its face, in Ba, Sb at 0.6 Å", "the potential has no spin, and was given Y in place of Er"], "other_endings": [], "bonding": "shortest distance across 3.10 Å (Ba–S, the film's atom first); contacts within 1.17 times their covalent radii and 0.7 Å of both atoms' shortest: Ba–S 4.4 per nm² at 3.10–3.63 Å, Sb–Er 1.5 per nm² at 3.35–3.41 Å, Ba–Er 1.5 per nm² at 3.61–3.83 Å, Ba–K 2.9 per nm² at 3.66–3.84 Å, Sb–K 1.5 per nm² at 3.82–3.94 Å", "structure": {"cell_A": [[7.959, 8.597, 0.0], [-7.959, 8.597, 0.0], [0.0, 0.0, 60.48]], "symbols": "S K Er S S K Er S S K Er S S K Er S S K Er S S K Er S S K Er S S K Er S S K Er S S K Er S S K Er S S K Er S S K Er S S K Er S S K Er S S K Er S S K Er S S K Er S S K Er S S K Er S S K Er S S K Er S S K Er S S K Er S S K Er S S K Er S S K Er S S K Er S Ba Sb Ba Ba O Sb Ba Ba Sb Ba Ba O Sb Ba Ba Sb Ba Ba O Sb Ba Ba Sb Ba Ba O Sb Ba Ba Sb Ba Ba O Sb Ba Ba Sb Ba Ba O Sb Ba Ba Sb Ba Ba O Sb Ba Ba Sb Ba Ba O Sb Ba Ba Sb Ba Ba O Sb Ba Ba Sb Ba Ba O Sb Ba Ba Sb Ba Ba O Sb Ba Ba Sb Ba Ba O Sb Ba Ba Sb Ba Ba O Sb Ba Ba Sb Ba Ba O Sb Ba Ba Sb Ba Ba O Sb Ba", "substrate_atoms": 112, "positions_from_the_learned_potential_A": [[5.97, 8.5, 7.56], [3.99, 6.03, 7.56], [-3.98, 10.24, 7.95], [-1.99, 12.16, 7.92], [-3.98, 10.36, 10.6], [5.97, 7.91, 10.67], [-1.99, 12.28, 10.67], [3.98, 5.53, 10.85], [-1.99, 12.27, 13.45], [-3.98, 9.83, 13.64], [3.98, 5.53, 13.64], [5.97, 7.38, 13.82], [3.98, 5.51, 16.36], [-1.99, 11.67, 16.55], [5.97, 7.37, 16.55], [-3.98, 9.22, 16.74], [5.97, 7.36, 19.28], [3.98, 4.91, 19.46], [-3.98, 9.21, 19.46], [-1.99, 11.07, 19.65], [-3.93, 9.22, 22.28], [6.04, 6.84, 22.39], [-1.95, 11.14, 22.45], [4.0, 4.46, 22.41], [-2.1, 11.38, 25.3], [-3.84, 8.77, 25.53], [3.92, 4.73, 25.0], [5.95, 6.47, 25.5], [1.99, 8.5, 7.56], [0.01, 6.03, 7.56], [0.0, 1.64, 7.95], [1.99, 3.56, 7.92], [0.0, 1.76, 10.6], [1.99, 7.91, 10.67], [1.99, 3.68, 10.67], [-0.0, 5.53, 10.85], [1.99, 3.67, 13.45], [0.0, 1.23, 13.64], [0.0, 5.53, 13.64], [1.99, 7.38, 13.82], [0.0, 5.51, 16.36], [1.99, 3.07, 16.55], [1.99, 7.37, 16.55], [0.0, 0.63, 16.74], [1.99, 7.36, 19.28], [0.0, 4.91, 19.46], [0.0, 0.61, 19.46], [1.99, 2.47, 19.65], [0.07, 0.58, 22.23], [1.9, 6.82, 22.31], [2.04, 2.45, 22.35], [-0.04, 4.31, 22.37], [2.14, 2.66, 25.07], [-7.61, 8.76, 25.37], [0.0, 4.29, 24.94], [1.76, 6.23, 25.37], [-5.97, 8.5, 7.56], [0.01, 14.63, 7.56], [0.0, 10.24, 7.95], [1.99, 12.16, 7.92], [0.0, 10.36, 10.6], [-5.97, 7.91, 10.67], [1.99, 12.28, 10.67], [-0.0, 14.13, 10.85], [1.99, 12.27, 13.45], [0.0, 9.83, 13.64], [0.0, 14.12, 13.64], [-5.97, 7.38, 13.82], [0.0, 14.11, 16.36], [1.99, 11.67, 16.55], [-5.97, 7.37, 16.55], [0.0, 9.22, 16.74], [-5.97, 7.36, 19.28], [0.0, 13.51, 19.46], [0.0, 9.21, 19.46], [1.99, 11.07, 19.65], [-0.05, 9.22, 22.29], [-5.89, 6.74, 22.46], [1.95, 11.09, 22.49], [0.02, 12.99, 22.7], [1.84, 11.08, 25.34], [-0.27, 8.65, 25.49], [-0.02, 13.21, 25.6], [2.19, 14.79, 25.56], [-1.99, 8.5, 7.56], [-3.97, 6.03, 7.56], [3.98, 10.24, 7.95], [-1.99, 3.56, 7.92], [3.98, 10.36, 10.6], [-1.99, 7.91, 10.67], [-1.99, 3.68, 10.67], [-3.98, 5.53, 10.85], [-1.99, 3.67, 13.45], [3.98, 9.83, 13.64], [-3.98, 5.53, 13.64], [-1.99, 7.38, 13.82], [-3.98, 5.51, 16.36], [-1.99, 3.07, 16.55], [-1.99, 7.37, 16.55], [3.98, 9.22, 16.74], [-1.99, 7.36, 19.28], [-3.98, 4.91, 19.46], [3.98, 9.21, 19.46], [-1.99, 2.47, 19.65], [3.92, 9.16, 22.25], [-2.04, 6.75, 22.47], [-2.04, 2.37, 22.4], [3.99, 12.86, 22.71], [-1.88, 2.3, 25.13], [3.77, 8.65, 25.4], [4.08, 12.74, 25.55], [-1.95, 6.0, 25.65], [6.21, 8.48, 52.92], [4.62, 11.92, 52.35], [2.23, 12.78, 49.96], [-2.55, 5.9, 49.88], [-4.93, 6.76, 50.29], [4.62, 11.91, 47.28], [-4.94, 6.76, 46.68], [4.62, 11.92, 43.77], [6.21, 8.48, 43.17], [-2.55, 5.9, 40.65], [2.23, 12.78, 40.65], [4.61, 11.92, 40.65], [-4.94, 6.76, 38.12], [4.61, 11.92, 37.52], [6.21, 8.48, 34.62], [4.62, 11.92, 34.02], [2.24, 12.78, 31.46], [-2.54, 5.93, 31.51], [-4.95, 6.74, 31.32], [4.54, 12.02, 28.81], [-4.93, 6.72, 28.49], [-4.93, 6.76, 52.92], [1.43, 1.6, 52.35], [-0.96, 2.46, 49.96], [2.23, 4.18, 49.88], [-0.15, 5.04, 50.29], [1.43, 1.6, 47.28], [-0.16, 5.04, 46.68], [1.43, 1.6, 43.77], [-4.93, 6.76, 43.17], [2.23, 4.18, 40.65], [-0.96, 2.46, 40.65], [1.43, 1.6, 40.65], [-0.16, 5.04, 38.12], [1.43, 1.6, 37.52], [-4.94, 6.76, 34.62], [1.43, 1.6, 34.02], [-0.96, 2.49, 31.15], [2.2, 4.18, 31.32], [-0.18, 5.08, 31.05], [-6.5, 10.03, 28.92], [-0.21, 5.45, 28.36], [-3.34, 11.92, 52.92], [3.03, 6.76, 52.35], [0.63, 7.62, 49.96], [3.82, 9.34, 49.88], [1.44, 10.2, 50.29], [3.02, 6.76, 47.28], [1.43, 10.2, 46.68], [3.02, 6.76, 43.77], [-3.34, 11.92, 43.17], [3.82, 9.34, 40.65], [0.63, 7.62, 40.65], [3.02, 6.76, 40.65], [1.43, 10.19, 38.12], [3.02, 6.76, 37.52], [-3.34, 11.92, 34.62], [3.02, 6.76, 34.02], [0.67, 7.65, 31.44], [3.86, 9.34, 31.45], [1.46, 10.22, 31.28], [3.03, 6.85, 29.03], [1.47, 10.3, 28.47], [1.44, 10.2, 52.92], [-0.16, 13.64, 52.35], [5.41, 5.9, 49.96], [0.64, 16.22, 49.88], [6.21, 8.48, 50.29], [-0.16, 13.63, 47.28], [6.21, 8.48, 46.68], [-0.16, 13.63, 43.77], [1.43, 10.2, 43.17], [0.64, 16.21, 40.65], [5.41, 5.9, 40.65], [-0.16, 13.63, 40.65], [6.21, 8.47, 38.12], [-0.16, 13.64, 37.52], [1.43, 10.2, 34.62], [-0.16, 13.64, 34.02], [5.4, 5.87, 31.35], [0.61, 16.24, 31.48], [6.21, 8.45, 31.01], [-0.13, 13.51, 28.88], [6.18, 8.28, 28.33], [-0.16, 5.04, 52.92], [-1.75, 8.48, 52.35], [-4.14, 9.34, 49.96], [-0.95, 11.06, 49.88], [-3.34, 11.92, 50.29], [-1.75, 8.47, 47.28], [-3.34, 11.92, 46.68], [-1.75, 8.48, 43.77], [-0.16, 5.04, 43.17], [-0.96, 11.06, 40.65], [-4.14, 9.34, 40.65], [-1.75, 8.48, 40.65], [-3.34, 11.91, 38.12], [-1.75, 8.48, 37.52], [-0.16, 5.04, 34.62], [-1.75, 8.48, 34.02], [-4.18, 9.34, 31.44], [-0.96, 11.05, 31.51], [-3.35, 11.91, 31.13], [-1.75, 8.56, 29.04], [-3.28, 11.7, 28.42]], "relaxed_positions_A": [[5.97, 8.5, 7.56], [3.99, 6.03, 7.56], [-3.98, 10.24, 7.95], [-1.99, 12.16, 7.92], [-3.98, 10.36, 10.6], [5.97, 7.91, 10.67], [-1.99, 12.28, 10.67], [3.98, 5.53, 10.85], [-1.99, 12.27, 13.45], [-3.98, 9.83, 13.64], [3.98, 5.53, 13.64], [5.97, 7.38, 13.82], [3.98, 5.51, 16.36], [-1.99, 11.67, 16.55], [5.97, 7.37, 16.55], [-3.98, 9.22, 16.74], [5.97, 7.36, 19.28], [3.98, 4.91, 19.46], [-3.98, 9.21, 19.46], [-1.99, 11.07, 19.65], [-3.93, 9.23, 22.23], [6.03, 6.83, 22.38], [-1.95, 11.13, 22.42], [3.99, 4.41, 22.39], [-2.1, 11.35, 25.22], [-3.86, 8.76, 25.49], [3.91, 4.66, 24.94], [5.93, 6.39, 25.46], [1.99, 8.5, 7.56], [0.01, 6.03, 7.56], [0.0, 1.64, 7.95], [1.99, 3.56, 7.92], [0.0, 1.76, 10.6], [1.99, 7.91, 10.67], [1.99, 3.68, 10.67], [-0.0, 5.53, 10.85], [1.99, 3.67, 13.45], [0.0, 1.23, 13.64], [0.0, 5.53, 13.64], [1.99, 7.38, 13.82], [0.0, 5.51, 16.36], [1.99, 3.07, 16.55], [1.99, 7.37, 16.55], [0.0, 0.63, 16.74], [1.99, 7.36, 19.28], [0.0, 4.91, 19.46], [0.0, 0.61, 19.46], [1.99, 2.47, 19.65], [0.06, 0.6, 22.18], [1.9, 6.82, 22.31], [2.03, 2.43, 22.32], [-0.04, 4.27, 22.36], [2.13, 2.64, 25.01], [-7.63, 8.74, 25.34], [-0.0, 4.26, 24.88], [1.77, 6.16, 25.34], [-5.97, 8.5, 7.56], [0.01, 14.63, 7.56], [0.0, 10.24, 7.95], [1.99, 12.16, 7.92], [0.0, 10.36, 10.6], [-5.97, 7.91, 10.67], [1.99, 12.28, 10.67], [-0.0, 14.13, 10.85], [1.99, 12.27, 13.45], [0.0, 9.83, 13.64], [0.0, 14.12, 13.64], [-5.97, 7.38, 13.82], [0.0, 14.11, 16.36], [1.99, 11.67, 16.55], [-5.97, 7.37, 16.55], [0.0, 9.22, 16.74], [-5.97, 7.36, 19.28], [0.0, 13.51, 19.46], [0.0, 9.21, 19.46], [1.99, 11.07, 19.65], [-0.05, 9.23, 22.24], [-5.9, 6.73, 22.44], [1.95, 11.08, 22.47], [0.02, 12.96, 22.67], [1.85, 11.07, 25.27], [-0.26, 8.63, 25.44], [-0.02, 13.17, 25.49], [2.17, 14.73, 25.51], [-1.99, 8.5, 7.56], [-3.97, 6.03, 7.56], [3.98, 10.24, 7.95], [-1.99, 3.56, 7.92], [3.98, 10.36, 10.6], [-1.99, 7.91, 10.67], [-1.99, 3.68, 10.67], [-3.98, 5.53, 10.85], [-1.99, 3.67, 13.45], [3.98, 9.83, 13.64], [-3.98, 5.53, 13.64], [-1.99, 7.38, 13.82], [-3.98, 5.51, 16.36], [-1.99, 3.07, 16.55], [-1.99, 7.37, 16.55], [3.98, 9.22, 16.74], [-1.99, 7.36, 19.28], [-3.98, 4.91, 19.46], [3.98, 9.21, 19.46], [-1.99, 2.47, 19.65], [3.92, 9.17, 22.2], [-2.04, 6.74, 22.45], [-2.04, 2.37, 22.37], [3.99, 12.83, 22.68], [-1.89, 2.31, 25.07], [3.78, 8.62, 25.38], [4.08, 12.74, 25.45], [-1.95, 5.95, 25.58], [6.21, 8.48, 52.89], [4.62, 11.92, 52.32], [2.23, 12.77, 49.93], [-2.54, 5.9, 49.85], [-4.93, 6.76, 50.26], [4.62, 11.91, 47.24], [-4.93, 6.76, 46.64], [4.62, 11.91, 43.74], [6.21, 8.48, 43.14], [-2.54, 5.9, 40.61], [2.23, 12.77, 40.61], [4.62, 11.91, 40.61], [-4.93, 6.75, 38.09], [4.62, 11.91, 37.49], [6.21, 8.48, 34.58], [4.62, 11.91, 33.99], [2.24, 12.78, 31.41], [-2.53, 5.92, 31.46], [-4.95, 6.73, 31.26], [4.55, 12.01, 28.75], [-4.95, 6.7, 28.45], [-4.93, 6.76, 52.89], [1.44, 1.6, 52.32], [-0.96, 2.46, 49.93], [2.23, 4.18, 49.85], [-0.15, 5.04, 50.26], [1.44, 1.6, 47.24], [-0.16, 5.04, 46.64], [1.44, 1.6, 43.74], [-4.93, 6.76, 43.14], [2.23, 4.18, 40.61], [-0.95, 2.46, 40.61], [1.43, 1.6, 40.61], [-0.16, 5.03, 38.09], [1.43, 1.6, 37.49], [-4.93, 6.76, 34.58], [1.44, 1.6, 33.99], [-0.97, 2.49, 31.1], [2.2, 4.17, 31.3], [-0.18, 5.07, 31.02], [-6.5, 10.06, 28.87], [-0.19, 5.4, 28.31], [-3.34, 11.92, 52.89], [3.03, 6.76, 52.32], [0.64, 7.62, 49.93], [3.82, 9.34, 49.85], [1.44, 10.2, 50.26], [3.03, 6.75, 47.24], [1.43, 10.19, 46.64], [3.03, 6.76, 43.74], [-3.34, 11.91, 43.14], [3.82, 9.33, 40.61], [0.64, 7.62, 40.61], [3.03, 6.76, 40.61], [1.44, 10.19, 38.09], [3.03, 6.76, 37.49], [-3.34, 11.91, 34.58], [3.03, 6.76, 33.99], [0.67, 7.65, 31.38], [3.87, 9.33, 31.41], [1.46, 10.22, 31.21], [3.05, 6.82, 29.0], [1.48, 10.3, 28.43], [1.44, 10.2, 52.89], [-0.15, 13.64, 52.32], [5.41, 5.9, 49.93], [0.64, 16.22, 49.85], [6.22, 8.48, 50.26], [-0.16, 13.63, 47.24], [6.21, 8.48, 46.64], [-0.16, 13.63, 43.74], [1.44, 10.19, 43.14], [0.64, 16.21, 40.61], [5.41, 5.9, 40.61], [-0.16, 13.63, 40.61], [6.21, 8.47, 38.09], [-0.16, 13.63, 37.49], [1.44, 10.19, 34.58], [-0.16, 13.63, 33.99], [5.42, 5.85, 31.32], [0.62, 16.24, 31.45], [6.21, 8.44, 30.98], [-0.14, 13.5, 28.83], [6.2, 8.25, 28.3], [-0.15, 5.04, 52.89], [-1.75, 8.48, 52.32], [-4.14, 9.33, 49.93], [-0.95, 11.06, 49.85], [-3.33, 11.92, 50.26], [-1.75, 8.47, 47.24], [-3.34, 11.91, 46.64], [-1.75, 8.48, 43.74], [-0.16, 5.04, 43.14], [-0.95, 11.05, 40.61], [-4.14, 9.33, 40.61], [-1.75, 8.47, 40.61], [-3.34, 11.91, 38.09], [-1.75, 8.48, 37.49], [-0.16, 5.04, 34.58], [-1.75, 8.48, 33.99], [-4.16, 9.33, 31.37], [-0.95, 11.04, 31.47], [-3.34, 11.9, 31.09], [-1.74, 8.55, 28.96], [-3.28, 11.74, 28.37]], "largest_force_eV_per_A": 0.021}, "run_times": ["structure search with the learned potential PET-MAD and D3 (217 atoms): 299 s on 16 vCPUs (AMD EPYC).", "r²SCAN+rVV10 potentials and edges of a bulk crystal in our DFT code, 2 runs (4 to 7 atoms): 4 to 7 s each on 16 vCPUs (AMD EPYC).", "HSE06 band edges of a bulk crystal in our DFT code (4 atoms): 20 s on 16 vCPUs (AMD EPYC).", "HSE06 band edges of a bulk crystal in our DFT code (7 atoms): 7 s on 16 vCPUs (AMD EPYC).", "r²SCAN+rVV10 relaxation of a slab in our DFT code, 3 runs (105 to 217 atoms): 162 to 1,258 s each on 16 vCPUs (AMD EPYC, Intel Xeon).", "r²SCAN+rVV10 single point of a slab in our DFT code, 3 runs (105 to 217 atoms): 77 to 414 s each on 16 vCPUs (Intel Xeon)."]}